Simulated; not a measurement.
{"formula": "K3TiF8", "space_group": "Cmcm", "property": "band gap", "method": {"name": "HSE06, without phonons or spin–orbit coupling", "program": "dft", "known_error": "We have no test on such magnets, and in our tests on 44 magnetic insulators of 3d metals HSE06 missed the measured gap by 0.7 eV on average."}, "notes": ["Coordinates of k are in the reciprocal axes of the conventional cell.", "The remaining notes are on the crystal's structure and ground state.", "r²SCAN can choose the wrong magnetic order, or give one to a crystal that really has none."], "caution": "The crystal's structure or ground state is in some doubt; see the notes after the results.", "values": {"band_gap_eV": 4.38, "gap_type": "direct", "valence_top_at": "zone-boundary point k = (0, 1, 0)", "conduction_bottom_at": "zone-boundary point k = (0, 1, 0)", "least_direct_gap_eV": 4.38, "sizes_of_the_largest_moments_within_atomic_spheres_μB": {"F": 0.48}}, "structure": {"cell": {"a": 7.954, "b": 15.336, "c": 6.689}, "sites": [["K", "4c", 0, 0.1897, 0.25], ["K", "8g", 0.2481, 0.4189, 0.25], ["Ti", "4c", 0, 0.6666, 0.25], ["F", "8f", 0, 0.0632, 0.5045], ["F", "8f", 0, 0.3374, 0.0316], ["F", "8g", 0.166, 0.753, 0.25], ["F", "8g", 0.1687, 0.5818, 0.25]], "relaxed_in": "r²SCAN", "starting_structure": "a guess, made by putting other elements into another crystal's structure, and relaxing or resizing it with learned potentials"}, "ground_state": {"method": "r²SCAN", "program": "dft", "energy_above_hull_meV_per_atom": 24, "band_gap_eV": 2.4, "magnetic_order": "ferromagnetic", "kind_of_order_is_decided_in_this_method": false}, "notes_on_the_results": {"notes": ["Both edges belong to the minority spin.", "The remaining notes are on the crystal's structure and ground state.", "The magnetic order is undecided, since the lowest states are too close to rank with confidence.", "The gap depends on the order: in r²SCAN and on the same k-points, another state, with opposed spins and no net moment, has a gap that is 0.16 eV wider."]}, "run_times": {"this_property": ["HSE06 single point with band energies (24 atoms, 3×3×3 k-mesh, bands at 5 k-points, spin-polarised): 38 s on 16 vCPUs (Intel Xeon)."]}}